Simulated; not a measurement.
{"series": "Adsorption of water and the alcohols, ROH, on bare rutile GeO₂(110)", "what_changes": "the group R", "about": "These values are gathered from the members' own records, and the series may have further members that aren't given here. A pair of members is compared in the methods that have both. The methods disagree on it if two put it in opposite orders, each by more than any stated margin, and it's otherwise too close to tell if one is within that margin. Signs are counted likewise. A percentage is null where the mean size is within the margin. Agreement between methods doesn't show that they're right.", "quantities": [{"quantity": "adsorption energy, in eV", "methods_and_checks": ["Plane-wave PAW DFT, with one adsorbate in a periodic slab's cell. A learned potential proposed the poses, r²SCAN+rVV10 relaxed the best, and the other functionals took its lowest structure, which they relaxed again on metals and left as it was elsewhere, so another form may be lower in them. Each value is for the lowest structure found in which the adsorbate stays whole, counted from the clean slab and the free adsorbate, and is negative for binding. A member that reacted in every start, or in effect in its lowest structure, is missing. Reactions weren't searched for and no barrier was calculated, so a member with no remark on a lower product may be only metastable too. Members can also differ in their cell, as each one's coverage shows, and unlike surfaces in their slab's thickness and in how fully they're ended."], "members": [{"member": "H2O", "note": "0.9 per nm²; O bonded to the surface's Ge at 2.01 Å, hydrogen-bonded", "r²SCAN+rVV10": -1.44, "rev-vdW-DF2": -1.23, "RPBE-D3": -1.02, "HSE06-D3": -1.34, "ωB97M-V": -1.4}, {"member": "MeOH", "note": "0.9 per nm²; O bonded to the surface's Ge at 1.99 Å, hydrogen-bonded", "r²SCAN+rVV10": -1.75, "rev-vdW-DF2": -1.52, "RPBE-D3": -1.31, "HSE06-D3": -1.64, "ωB97M-V": -1.74}, {"member": "EtOH", "note": "0.9 per nm²; O bonded to the surface's Ge at 1.98 Å, hydrogen-bonded", "r²SCAN+rVV10": -1.86, "rev-vdW-DF2": -1.6, "RPBE-D3": -1.39, "HSE06-D3": -1.77, "ωB97M-V": -1.89}], "agreement": {"margin": 0.05, "all methods": {"on_each_member's_sign": {"agree": 3, "disagree": 0}, "on_each_pair's_order": {"agree": 3, "disagree": 0}}, "rev-vdW-DF2 against r²SCAN+rVV10": {"on_each_member's_sign": {"agree": 3, "disagree": 0}, "on_each_pair's_order": {"agree": 3, "disagree": 0}, "mean_difference": 0.233, "mean_absolute_difference_as_percent_of_the_mean_size": 13.9, "mean_absolute_difference_in_changes_between_members_as_percent_of_their_mean_size": 11.9}, "RPBE-D3 against r²SCAN+rVV10": {"on_each_member's_sign": {"agree": 3, "disagree": 0}, "on_each_pair's_order": {"agree": 3, "disagree": 0}, "mean_difference": 0.443, "mean_absolute_difference_as_percent_of_the_mean_size": 26.3, "mean_absolute_difference_in_changes_between_members_as_percent_of_their_mean_size": 11.9}, "HSE06-D3 against r²SCAN+rVV10": {"on_each_member's_sign": {"agree": 3, "disagree": 0}, "on_each_pair's_order": {"agree": 3, "disagree": 0}, "mean_difference": 0.1, "mean_absolute_difference_as_percent_of_the_mean_size": 5.9, "mean_absolute_difference_in_changes_between_members_as_percent_of_their_mean_size": 4.8}, "ωB97M-V against r²SCAN+rVV10": {"on_each_member's_sign": {"agree": 3, "disagree": 0}, "on_each_pair's_order": {"agree": 3, "disagree": 0}, "mean_difference": 0.00667, "mean_absolute_difference_as_percent_of_the_mean_size": 1.6, "mean_absolute_difference_in_changes_between_members_as_percent_of_their_mean_size": 16.7}}}]}